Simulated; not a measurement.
{"material": "Fm-3m CsH(100) on Pbam Ca₂SnO₄(101)", "family": "junctions of semiconductors and insulators", "design": {"substrate": "Ca2SnO4", "film": "CsH", "fit": 1}, "method": "One abrupt interface between two stoichiometric slabs in vacuum, at 0 K, with the film strained to the substrate. Indices are on the axes of each space group's standard setting. Each crystal was relaxed beforehand in r²SCAN+rVV10 in VASP. The learned potential PET-MAD ranked its faces and endings, and with D3 chose the arrangement, and but for magnetic metals and some other magnets set the film's thinning and inner displacements and each slab's far face, which DFT holds as they are. r²SCAN+rVV10 in our DFT code (PAW, 480 eV, dipole correction) relaxed up to 6 Å on each side of the interface, and the same atoms of each slab alone, for up to three pairs of endings. The values are those of the pair with the highest work of separation less the cost of its two cuts, which is the potential's less what the bare slabs gain in DFT. Band edges are those of the unstrained bulk crystals in HSE06, plus any spin–orbit shift from r²SCAN in VASP, lined up by the atoms' potentials in each slab's middle, and followed to the interface along any field there.", "check_against_measurements": {"summary": "The valence offsets were compared with published measurements on 103 pairs, whatever face was measured, and the conduction offsets on 40, many of them derived from measured gaps. They were 0.91 and 0.93 eV off (root mean square). Half of the valence offsets were within 0.38 eV, but 19 missed by over 1 eV, and the worst by 3.9 eV. Sorted afterwards, those with a face that is said to be made neutral by a partly filled plane, or with a warning of a field, did no better than predicting no change, and those with a gap of over 6 eV were about 1.2 eV off. The work and the dipole are unchecked. About a fifth of the library was added after this comparison: most of its magnets, ordered alloys and semimetals, every crystal of over 24 atoms, and those with Pr, Nd or a noble gas.", "properties": {"valence offset": {"bar": "missed, with a mean error in a change of 0.92 eV, against a bar of 0.35 and 1.76 for predicting no change", "least_change_taken_as_resolved": "0.95 eV"}, "conduction offset": {"bar": "missed, with a mean error in a change of 0.70 eV, against a bar of 0.35 and 1.42 for predicting no change", "least_change_taken_as_resolved": "0.95 eV"}}}, "known_limit": "Our DFT code often warns that a k-mesh, which is shifted off Γ, lacks the crystal's symmetry. For 107 bulk crystals with that warning, the HSE06 gaps were within 0.1 eV of VASP's. Its effect on the slabs is untested.", "warnings": ["Nothing tests how far the two crystals would react in time, or whether this interface could be grown. Other faces, endings or oxygen contents can give very different values."], "caution": "Some of these results are doubtful; see the notes after them.", "substrate": {"formula": "Ca2SnO4", "space_group": "Pbam", "lattice_lengths_A": [5.748, 9.68, 3.268], "face": "(101)", "cells_in_the_ending": 1, "outer_planes_before_relaxing": "O, CaO at 0.5 Å, CaSn at 0.9 Å, O₂ at 1.3 Å (the cut goes through a plane of O₃, and leaves it partly filled, with O)", "on_the_relaxed_bare_face": "each element's outermost atom lies at a depth of 0.0 Å for O, 0.2 Å for Ca and 0.6 Å for Sn", "hse06_gap_eV": 4.47, "r2scan_rvv10_gap_without_spin_orbit_coupling_eV": 3.46, "spin_orbit_coupling_included": true, "bare_ionisation_energy_eV": 6.29, "bare_electron_affinity_eV": 1.82}, "film": {"formula": "CsH", "space_group": "Fm-3m", "lattice_lengths_A": [6.315, 6.315, 6.315], "face": "(100)", "cells_in_the_ending": 1, "outer_planes_before_relaxing": "CsH, CsH at 3.2 Å", "on_the_relaxed_bare_face": "each element's outermost atom lies at a depth of 0.0 Å for Cs and 0.1 Å for H", "note": "The lattice lengths are the unstrained crystal's, and the bare levels the strained film's.", "hse06_gap_eV": 3.22, "r2scan_rvv10_gap_without_spin_orbit_coupling_eV": 2.56, "spin_orbit_coupling_included": true, "bare_ionisation_energy_eV": 3.82, "bare_electron_affinity_eV": 0.6}, "fit": "6 cells of CsH(100) on 2 of Ca₂SnO₄(101), with [001] along [10-1], in 128.0 Å² and 254 atoms; the film is strained by +4.7% and +2.2% in the plane and −0.3% along its normal", "values": {"valence_offset_eV": 1.27, "conduction_offset_eV": 0.01, "work_of_separation_J_per_m2": 0.63, "shortest_distance_across_A": 1.89, "interface_dipole_eV": -1.21, "alignment": "between types I and II, as the two conduction edges are nearly level"}, "standard_errors": {}, "definitions": {"valence_offset_eV": "The film's valence edge less the substrate's.", "conduction_offset_eV": "The film's conduction edge less the substrate's.", "work_of_separation_J_per_m2": "The energy to part the interface into two relaxed slabs, with the film still strained.", "shortest_distance_across_A": "The shortest distance between an atom of the substrate and one of the film.", "interface_dipole_eV": "How far joining raises the film's levels against the substrate's, from where a common vacuum level puts them."}, "search": ["the learned potential PET-MAD, with D3's dispersion, relaxed 32 placings, and has a work of separation of 0.66 J/m² for this one", "Ca₂SnO₄ ends, before relaxing and in one cell of its face, in O, CaO at 0.5 Å, CaSn at 0.9 Å, O₂ at 1.3 Å (the cut goes through a plane of O₃, and leaves it partly filled, with O)", "CsH ends, before relaxing and in one cell of its face, in CsH, CsH at 3.2 Å"], "other_endings": [], "bonding": "shortest distance across 1.89 Å (H–Sn, the film's atom first); contacts within 1.17 times their covalent radii and 0.7 Å of both atoms' shortest: H–Sn 1.6 per nm² at 1.89 Å, H–Ca 1.6 per nm² at 2.29–2.35 Å, Cs–O 7.8 per nm² at 2.74–3.50 Å, Cs–Ca 2.3 per nm² at 3.42–3.59 Å", "structure": {"cell_A": [[6.612, 0.0, 0.0], [0.0, 19.361, 0.0], [0.0, 0.0, 50.4]], "symbols": "O O Ca Sn Ca O O O O Ca Sn Ca O O O O Ca Sn Ca O O O O Ca Sn Ca O O O O Ca Sn Ca O O O O Ca Sn Ca O O O O Ca Sn Ca O O O O Ca Sn Ca O O O O Ca Sn Ca O O O O Ca Sn Ca O O O O Ca Sn Ca O O O O Ca Sn Ca O O O O Ca Sn Ca O O O O Ca Sn Ca O O O O Ca Sn Ca O O O O Ca Sn Ca O O O O Ca Sn Ca O O O O Ca Sn Ca O O O O Ca Sn Ca O O O O Ca Sn Ca O O O O Ca Sn Ca O O O O Ca Sn Ca O O O O Ca Sn Ca O O O O Ca Sn Ca O O O O Ca Sn Ca O O O O Ca Sn Ca O O Cs H Cs H Cs H Cs H Cs H Cs H Cs H Cs H Cs H Cs H Cs H Cs H Cs H Cs H Cs H Cs H Cs H Cs H Cs H Cs H Cs H Cs H Cs H Cs H Cs H Cs H Cs H Cs H Cs H Cs H Cs H Cs H Cs H Cs H Cs H Cs H", "substrate_atoms": 182, "positions_from_the_learned_potential_A": [[1.82, 4.42, 7.41], [5.6, 3.1, 7.41], [2.65, 6.39, 7.63], [6.51, 4.74, 7.96], [3.4, 2.91, 7.86], [0.43, 6.71, 8.07], [4.24, 0.36, 8.57], [4.54, 5.5, 8.56], [1.66, 1.76, 8.85], [5.3, 7.93, 8.97], [2.44, 0.05, 9.42], [6.0, 1.69, 9.21], [2.93, 7.76, 9.48], [0.11, 4.41, 10.0], [0.43, 9.14, 10.0], [4.08, 3.01, 10.17], [1.09, 6.63, 10.43], [4.74, 4.87, 10.6], [1.83, 3.11, 10.79], [5.44, 6.75, 11.0], [2.65, 0.42, 11.42], [2.83, 5.35, 11.4], [0.0, 1.85, 11.6], [3.62, 7.9, 11.86], [0.64, 19.35, 12.05], [4.36, 1.8, 12.19], [1.34, 7.8, 12.44], [5.1, 4.36, 12.67], [5.33, 9.21, 12.8], [2.47, 2.97, 13.06], [6.11, 6.6, 13.25], [3.15, 4.84, 13.45], [0.2, 3.08, 13.64], [3.84, 6.71, 13.83], [0.98, 0.48, 14.09], [1.21, 5.32, 14.22], [4.97, 1.87, 14.48], [2.0, 7.92, 14.67], [5.65, 0.0, 14.87], [2.7, 1.76, 15.07], [6.34, 7.81, 15.25], [3.48, 4.36, 15.51], [3.71, 9.21, 15.64], [0.86, 2.97, 15.9], [4.5, 6.6, 16.09], [1.54, 4.84, 16.29], [5.2, 3.08, 16.49], [2.22, 6.71, 16.68], [5.98, 0.48, 16.93], [6.21, 5.32, 17.06], [3.35, 1.87, 17.32], [0.38, 7.92, 17.51], [4.04, 0.0, 17.71], [1.08, 1.76, 17.91], [4.72, 7.81, 18.1], [1.87, 4.36, 18.35], [2.1, 9.21, 18.48], [5.85, 2.97, 18.74], [2.88, 6.6, 18.93], [6.54, 4.84, 19.13], [3.58, 3.08, 19.33], [0.61, 6.71, 19.52], [4.36, 0.48, 19.77], [4.61, 5.31, 19.91], [1.76, 1.88, 20.15], [5.34, 7.89, 20.37], [2.44, 0.01, 20.51], [6.11, 1.79, 20.7], [3.09, 7.82, 20.97], [0.3, 4.34, 21.17], [0.43, 9.23, 21.17], [4.29, 2.94, 21.55], [1.31, 6.55, 21.75], [4.98, 4.81, 21.97], [2.03, 3.08, 22.19], [5.66, 6.68, 22.37], [2.69, 0.5, 22.54], [3.08, 5.29, 22.76], [0.22, 1.91, 23.12], [3.72, 7.89, 23.38], [0.68, 19.33, 23.16], [4.48, 1.71, 23.47], [1.4, 7.89, 23.79], [5.4, 4.24, 23.99], [5.4, 9.36, 24.03], [2.83, 2.87, 24.42], [6.42, 6.39, 24.54], [3.49, 4.78, 24.84], [0.7, 3.15, 25.1], [4.27, 6.63, 25.25], [1.52, 5.17, 25.38], [1.82, 14.1, 7.41], [5.6, 12.78, 7.41], [2.65, 16.07, 7.63], [6.51, 14.42, 7.96], [3.4, 12.59, 7.86], [0.43, 16.39, 8.07], [4.24, 10.04, 8.57], [4.54, 15.18, 8.56], [1.66, 11.44, 8.85], [5.3, 17.61, 8.97], [2.44, 9.73, 9.42], [6.0, 11.37, 9.21], [2.93, 17.44, 9.48], [0.11, 14.1, 10.0], [0.43, 18.82, 10.0], [4.08, 12.69, 10.17], [1.09, 16.31, 10.43], [4.74, 14.55, 10.6], [1.83, 12.79, 10.79], [5.44, 16.43, 11.0], [2.65, 10.1, 11.42], [2.83, 15.03, 11.4], [0.0, 11.53, 11.6], [3.62, 17.58, 11.86], [0.64, 9.67, 12.05], [4.36, 11.48, 12.19], [1.34, 17.48, 12.44], [5.1, 14.05, 12.67], [5.33, 18.89, 12.8], [2.47, 12.65, 13.06], [6.11, 16.28, 13.25], [3.15, 14.52, 13.45], [0.2, 12.76, 13.64], [3.84, 16.39, 13.83], [0.98, 10.16, 14.09], [1.21, 15.0, 14.22], [4.97, 11.55, 14.48], [2.0, 17.6, 14.67], [5.65, 9.68, 14.87], [2.7, 11.44, 15.07], [6.34, 17.49, 15.25], [3.48, 14.05, 15.51], [3.71, 18.89, 15.64], [0.86, 12.65, 15.9], [4.5, 16.28, 16.09], [1.54, 14.52, 16.29], [5.2, 12.76, 16.49], [2.22, 16.39, 16.68], [5.98, 10.16, 16.93], [6.21, 15.0, 17.06], [3.35, 11.55, 17.32], [0.38, 17.6, 17.51], [4.04, 9.68, 17.71], [1.08, 11.44, 17.91], [4.72, 17.49, 18.1], [1.87, 14.05, 18.35], [2.1, 18.89, 18.48], [5.85, 12.65, 18.74], [2.88, 16.28, 18.93], [6.54, 14.52, 19.13], [3.58, 12.76, 19.33], [0.61, 16.39, 19.52], [4.36, 10.16, 19.77], [4.6, 15.0, 19.92], [1.74, 11.55, 20.15], [5.34, 17.56, 20.36], [2.44, 9.69, 20.53], [6.07, 11.47, 20.72], [3.06, 17.49, 20.95], [0.23, 14.03, 21.2], [0.43, 18.93, 21.17], [4.22, 12.63, 21.56], [1.23, 16.22, 21.8], [4.89, 14.51, 22.01], [1.96, 12.75, 22.15], [5.59, 16.37, 22.41], [2.63, 10.18, 22.6], [2.93, 14.97, 22.69], [0.1, 11.57, 23.04], [3.69, 17.64, 23.25], [0.62, 9.61, 23.17], [4.36, 11.44, 23.56], [1.45, 17.64, 23.82], [5.06, 13.88, 24.03], [5.46, 18.99, 23.99], [2.54, 12.62, 24.46], [6.2, 16.61, 24.69], [3.13, 14.58, 24.81], [0.31, 13.0, 24.87], [4.01, 16.35, 25.13], [1.16, 15.03, 25.33], [2.19, 8.33, 42.99], [2.19, 5.1, 42.92], [5.51, 8.34, 39.84], [2.18, 8.33, 39.87], [2.19, 8.33, 36.69], [5.5, 8.33, 36.69], [5.5, 8.33, 33.54], [2.19, 8.33, 33.54], [2.08, 8.5, 30.66], [5.26, 8.24, 30.32], [5.5, 8.87, 26.88], [1.48, 9.13, 27.96], [2.19, 14.78, 42.99], [2.19, 11.55, 42.92], [5.51, 14.79, 39.84], [2.18, 14.78, 39.87], [2.19, 14.78, 36.69], [5.5, 14.78, 36.69], [5.5, 14.78, 33.54], [2.19, 14.78, 33.54], [2.36, 14.8, 30.53], [5.67, 14.67, 30.57], [5.79, 14.93, 27.63], [3.44, 14.13, 26.62], [5.5, 11.56, 42.99], [5.49, 8.32, 42.92], [2.2, 11.57, 39.84], [5.49, 11.55, 39.87], [5.5, 11.56, 36.69], [2.19, 11.56, 36.69], [2.19, 11.56, 33.54], [5.5, 11.56, 33.54], [5.75, 11.46, 30.23], [2.46, 11.73, 30.42], [2.73, 11.52, 27.18], [6.14, 11.92, 26.8], [2.19, 1.88, 42.99], [2.19, 18.0, 42.92], [5.51, 1.89, 39.84], [2.18, 1.87, 39.87], [2.19, 1.88, 36.69], [5.5, 1.88, 36.69], [5.5, 1.88, 33.54], [2.19, 1.88, 33.54], [1.85, 1.94, 30.01], [5.12, 1.82, 30.24], [4.61, 1.2, 27.0], [0.73, 2.02, 27.09], [5.5, 18.01, 42.99], [5.49, 14.78, 42.92], [2.2, 18.02, 39.84], [5.49, 18.01, 39.87], [5.5, 18.01, 36.69], [2.19, 18.01, 36.69], [2.19, 18.01, 33.54], [5.5, 18.01, 33.54], [5.61, 18.08, 30.33], [2.32, 17.96, 30.3], [2.27, 17.57, 26.89], [5.9, 17.77, 27.27], [5.5, 5.1, 42.99], [5.49, 1.87, 42.92], [2.2, 5.11, 39.84], [5.49, 5.1, 39.87], [5.5, 5.1, 36.69], [2.19, 5.1, 36.69], [2.19, 5.1, 33.54], [5.5, 5.1, 33.54], [5.4, 4.97, 30.28], [2.06, 5.1, 30.46], [2.51, 6.43, 27.64], [4.08, 4.18, 26.54]], "relaxed_positions_A": [[1.82, 4.42, 7.41], [5.6, 3.1, 7.41], [2.65, 6.39, 7.63], [6.51, 4.74, 7.96], [3.4, 2.91, 7.86], [0.43, 6.71, 8.07], [4.24, 0.36, 8.57], [4.54, 5.5, 8.56], [1.66, 1.76, 8.85], [5.3, 7.93, 8.97], [2.44, 0.05, 9.42], [6.0, 1.69, 9.21], [2.93, 7.76, 9.48], [0.11, 4.41, 10.0], [0.43, 9.14, 10.0], [4.08, 3.01, 10.17], [1.09, 6.63, 10.43], [4.74, 4.87, 10.6], [1.83, 3.11, 10.79], [5.44, 6.75, 11.0], [2.65, 0.42, 11.42], [2.83, 5.35, 11.4], [0.0, 1.85, 11.6], [3.62, 7.9, 11.86], [0.64, 19.35, 12.05], [4.36, 1.8, 12.19], [1.34, 7.8, 12.44], [5.1, 4.36, 12.67], [5.33, 9.21, 12.8], [2.47, 2.97, 13.06], [6.11, 6.6, 13.25], [3.15, 4.84, 13.45], [0.2, 3.08, 13.64], [3.84, 6.71, 13.83], [0.98, 0.48, 14.09], [1.21, 5.32, 14.22], [4.97, 1.87, 14.48], [2.0, 7.92, 14.67], [5.65, 0.0, 14.87], [2.7, 1.76, 15.07], [6.34, 7.81, 15.25], [3.48, 4.36, 15.51], [3.71, 9.21, 15.64], [0.86, 2.97, 15.9], [4.5, 6.6, 16.09], [1.54, 4.84, 16.29], [5.2, 3.08, 16.49], [2.22, 6.71, 16.68], [5.98, 0.48, 16.93], [6.21, 5.32, 17.06], [3.35, 1.87, 17.32], [0.38, 7.92, 17.51], [4.04, 0.0, 17.71], [1.08, 1.76, 17.91], [4.72, 7.81, 18.1], [1.87, 4.36, 18.35], [2.1, 9.21, 18.48], [5.85, 2.97, 18.74], [2.88, 6.6, 18.93], [6.54, 4.84, 19.13], [3.58, 3.08, 19.33], [0.61, 6.71, 19.52], [4.36, 0.48, 19.77], [4.61, 5.31, 19.91], [1.75, 1.88, 20.15], [5.35, 7.88, 20.37], [2.44, 0.0, 20.5], [6.1, 1.79, 20.7], [3.09, 7.82, 20.97], [0.29, 4.34, 21.17], [0.43, 9.23, 21.17], [4.28, 2.95, 21.54], [1.32, 6.56, 21.76], [4.98, 4.82, 21.97], [2.02, 3.08, 22.18], [5.66, 6.68, 22.37], [2.68, 0.5, 22.54], [3.08, 5.3, 22.77], [0.21, 1.91, 23.1], [3.72, 7.88, 23.37], [0.68, 19.33, 23.15], [4.47, 1.71, 23.46], [1.41, 7.9, 23.79], [5.4, 4.24, 23.98], [5.41, 9.34, 24.02], [2.81, 2.87, 24.4], [6.42, 6.41, 24.55], [3.48, 4.78, 24.84], [0.68, 3.15, 25.08], [4.26, 6.63, 25.26], [1.51, 5.17, 25.38], [1.82, 14.1, 7.41], [5.6, 12.78, 7.41], [2.65, 16.07, 7.63], [6.51, 14.42, 7.96], [3.4, 12.59, 7.86], [0.43, 16.39, 8.07], [4.24, 10.04, 8.57], [4.54, 15.18, 8.56], [1.66, 11.44, 8.85], [5.3, 17.61, 8.97], [2.44, 9.73, 9.42], [6.0, 11.37, 9.21], [2.93, 17.44, 9.48], [0.11, 14.1, 10.0], [0.43, 18.82, 10.0], [4.08, 12.69, 10.17], [1.09, 16.31, 10.43], [4.74, 14.55, 10.6], [1.83, 12.79, 10.79], [5.44, 16.43, 11.0], [2.65, 10.1, 11.42], [2.83, 15.03, 11.4], [0.0, 11.53, 11.6], [3.62, 17.58, 11.86], [0.64, 9.67, 12.05], [4.36, 11.48, 12.19], [1.34, 17.48, 12.44], [5.1, 14.05, 12.67], [5.33, 18.89, 12.8], [2.47, 12.65, 13.06], [6.11, 16.28, 13.25], [3.15, 14.52, 13.45], [0.2, 12.76, 13.64], [3.84, 16.39, 13.83], [0.98, 10.16, 14.09], [1.21, 15.0, 14.22], [4.97, 11.55, 14.48], [2.0, 17.6, 14.67], [5.65, 9.68, 14.87], [2.7, 11.44, 15.07], [6.34, 17.49, 15.25], [3.48, 14.05, 15.51], [3.71, 18.89, 15.64], [0.86, 12.65, 15.9], [4.5, 16.28, 16.09], [1.54, 14.52, 16.29], [5.2, 12.76, 16.49], [2.22, 16.39, 16.68], [5.98, 10.16, 16.93], [6.21, 15.0, 17.06], [3.35, 11.55, 17.32], [0.38, 17.6, 17.51], [4.04, 9.68, 17.71], [1.08, 11.44, 17.91], [4.72, 17.49, 18.1], [1.87, 14.05, 18.35], [2.1, 18.89, 18.48], [5.85, 12.65, 18.74], [2.88, 16.28, 18.93], [6.54, 14.52, 19.13], [3.58, 12.76, 19.33], [0.61, 16.39, 19.52], [4.36, 10.16, 19.77], [4.6, 15.0, 19.92], [1.74, 11.56, 20.14], [5.34, 17.55, 20.36], [2.44, 9.69, 20.53], [6.06, 11.47, 20.72], [3.06, 17.49, 20.95], [0.22, 14.03, 21.2], [0.43, 18.92, 21.17], [4.22, 12.63, 21.56], [1.23, 16.22, 21.8], [4.89, 14.51, 22.01], [1.95, 12.74, 22.16], [5.6, 16.37, 22.41], [2.62, 10.19, 22.59], [2.93, 14.97, 22.69], [0.1, 11.56, 23.04], [3.69, 17.63, 23.24], [0.63, 9.61, 23.17], [4.35, 11.44, 23.57], [1.45, 17.65, 23.83], [5.06, 13.88, 24.02], [5.46, 18.99, 23.98], [2.54, 12.62, 24.46], [6.2, 16.62, 24.7], [3.14, 14.58, 24.8], [0.31, 12.99, 24.86], [4.01, 16.35, 25.11], [1.16, 15.02, 25.31], [2.18, 8.33, 42.95], [2.18, 5.1, 42.88], [5.5, 8.34, 39.8], [2.17, 8.33, 39.82], [2.18, 8.33, 36.65], [5.49, 8.33, 36.65], [5.49, 8.33, 33.5], [2.18, 8.33, 33.5], [2.08, 8.51, 30.62], [5.24, 8.27, 30.3], [5.41, 8.89, 26.88], [1.51, 9.06, 27.86], [2.18, 14.78, 42.95], [2.18, 11.55, 42.88], [5.5, 14.79, 39.8], [2.17, 14.78, 39.82], [2.18, 14.79, 36.65], [5.49, 14.79, 36.65], [5.49, 14.79, 33.5], [2.18, 14.79, 33.5], [2.37, 14.82, 30.5], [5.67, 14.69, 30.55], [5.83, 14.91, 27.64], [3.43, 14.18, 26.63], [5.49, 11.56, 42.95], [5.48, 8.32, 42.88], [2.19, 11.57, 39.8], [5.48, 11.56, 39.82], [5.49, 11.56, 36.65], [2.18, 11.56, 36.65], [2.18, 11.56, 33.5], [5.49, 11.56, 33.5], [5.75, 11.46, 30.22], [2.4, 11.73, 30.42], [2.67, 11.56, 27.24], [6.1, 11.95, 26.8], [2.18, 1.88, 42.95], [2.18, 18.0, 42.88], [5.5, 1.89, 39.8], [2.17, 1.87, 39.82], [2.18, 1.88, 36.65], [5.49, 1.88, 36.65], [5.49, 1.88, 33.5], [2.18, 1.88, 33.5], [1.88, 1.94, 30.04], [5.18, 1.83, 30.26], [4.62, 1.17, 27.01], [0.81, 1.95, 27.04], [5.49, 18.01, 42.95], [5.48, 14.78, 42.88], [2.19, 18.02, 39.8], [5.48, 18.01, 39.82], [5.49, 18.01, 36.65], [2.18, 18.01, 36.65], [2.18, 18.01, 33.5], [5.49, 18.01, 33.5], [5.6, 18.08, 30.32], [2.32, 17.95, 30.29], [2.31, 17.54, 26.89], [5.91, 17.74, 27.24], [5.49, 5.1, 42.95], [5.48, 1.87, 42.88], [2.19, 5.11, 39.8], [5.48, 5.1, 39.82], [5.49, 5.1, 36.65], [2.18, 5.1, 36.65], [2.18, 5.1, 33.5], [5.49, 5.1, 33.5], [5.39, 4.99, 30.27], [2.03, 5.12, 30.47], [2.48, 6.39, 27.65], [4.08, 4.17, 26.52]], "largest_force_eV_per_A": 0.065}, "notes_on_the_results": {"warnings": ["Ca₂SnO₄'s bare levels, and so the dipole, are those of its partly filled plane, and may be far from a real surface's. So may the line-up, where the crystals hardly bond.", "The joined cell has rearranged, moving an atom of H in CsH by 1.8 Å, and another search could end elsewhere."]}, "run_times": ["structure search with the learned potential PET-MAD and D3 (254 atoms): 798 s on 16 vCPUs (AMD EPYC).", "r²SCAN+rVV10 potentials and edges of a bulk crystal in our DFT code, 2 runs (2 to 14 atoms): 3 to 17 s each on 16 vCPUs (AMD EPYC, Intel Xeon).", "HSE06 band edges of a bulk crystal in our DFT code, 2 runs (2 to 14 atoms): 4 to 13 s each on 16 vCPUs (AMD EPYC).", "r²SCAN+rVV10 relaxation of a slab in our DFT code (254 atoms): 798 s on 60 vCPUs (Intel Xeon).", "r²SCAN+rVV10 single point of a slab in our DFT code (254 atoms): 311 s on 60 vCPUs (Intel Xeon).", "r²SCAN+rVV10 relaxation of a slab in our DFT code, 2 runs (72 to 182 atoms): 91 to 987 s each on 16 vCPUs (Intel Xeon).", "r²SCAN+rVV10 single point of a slab in our DFT code, 2 runs (72 to 182 atoms): 55 to 277 s each on 16 vCPUs (Intel Xeon)."]}